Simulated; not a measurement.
{"formula": "Sr6N2Te3", "space_group": "R-3c", "property": "band gap", "method": {"name": "HSE06, without phonons or spin–orbit coupling, but for the values that name the coupling", "program": "dft", "known_error": "In our tests on 150 semiconductors to which it gave 1 to 4 eV, HSE06 missed the measured gap by 0.3 eV on average, and was up to about 1 eV too narrow in ionic ones."}, "notes": ["The change that spin–orbit coupling makes to the gap is from HSE06 made self-consistent with it."], "values": {"band_gap_eV": 2.5, "gap_type": "direct", "valence_top_at": "Γ", "conduction_bottom_at": "Γ", "least_direct_gap_eV": 2.5, "band_gap_with_spin_orbit_eV": 2.45, "least_direct_gap_with_spin_orbit_eV": 2.45}, "structure": {"cell": {"a": 12.637, "c": 13.842}, "sites": [["Sr", "36f", 0.0253, 0.1638, 0.3807], ["N", "6a", 0, 0, 0.25], ["N", "6b", 0, 0, 0], ["Te", "18e", 0.3799, 0, 0.25]], "relaxed_in": "r²SCAN+rVV10", "starting_structure": "a guess, made by putting other elements into another crystal's structure, and relaxing or resizing it with learned potentials"}, "ground_state": {"method": "r²SCAN+rVV10", "program": "dft", "energy_above_hull_meV_per_atom": 0, "band_gap_eV": 2.07, "band_gap_with_spin_orbit_eV": 2.05, "magnetic_order": "none"}, "run_times": {"this_property": ["HSE06 single point with band energies (22 atoms, 3×3×3 k-mesh, bands at 4 k-points): 60 s on 16 vCPUs (AMD EPYC).", "HSE06 single point (22 atoms, 2×2×2 k-mesh): 12 s on 16 vCPUs (AMD EPYC).", "HSE06+SOC single point (22 atoms, 2×2×2 k-mesh): 44 s on 32 vCPUs (AMD EPYC).", "Together these used 43 vCPU-minutes."]}}